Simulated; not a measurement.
{"formula": "Ba2AcNbO6", "space_group": "R-3", "property": "effective masses", "method": {"name": "r²SCAN without spin–orbit coupling or phonons, as the bare bands' conductivity masses, averaged over each edge's carriers at 300 K", "program": "The DFT code and BoltzTraP2 26.3.1", "known_error": "In our tests against HSE06 with spin–orbit coupling, r²SCAN's mean masses were 8% off for the electrons of 12 semiconductors and 13% off for the holes of nine, which were mostly too light."}, "notes": ["A carrier's mass is the harmonic mean over directions.", "The distance to the next band is the least at one k-point, among the states within 0.1 eV of the edge.", "Spin–orbit coupling on its heavy atoms can change the masses markedly.", "Coordinates of k are in the reciprocal axes of the conventional cell.", "The remaining notes are on the crystal's structure and ground state.", "In a wide-gap oxide of Ti, V, Nb, Ta, Mo or W, the gap in r²SCAN is typically 0 to 15% below the measured edge of absorption, by our tests.", "With spin–orbit coupling a gap in r²SCAN is usually too narrow, so it needn't be nearer the real one than the gap without."], "structure": {"cell": {"a": 6.256, "c": 14.855}, "sites": [["Ba", "6c", 0, 0, 0.2554], ["Ac", "3a", 0, 0, 0], ["Nb", "3b", 0, 0, 0.5], ["O", "18f", 0.0425, 0.4485, 0.2447]], "relaxed_in": "r²SCAN", "starting_structure": "a guess, made by putting other elements into another crystal's structure, and relaxing or resizing it with learned potentials"}, "values": {"electron_mass_mₑ": 0.95, "electron_masses_by_direction_mₑ": {"in the ab plane": 0.97, "along c": 0.92}, "electron_density_of_states_mass_mₑ": 2.6, "effective_density_of_conduction_states_at_300_K_per_cm3": 1.1e+20, "conduction_bottom_at": "zone-boundary point k = (0, 0.5, 1)", "distance_to_the_next_conduction_band_eV": 0.18, "hole_mass_mₑ": 2.2, "hole_masses_by_direction_mₑ": {"in the ab plane": 2.0, "along c": 2.9}, "hole_density_of_states_mass_mₑ": 10, "effective_density_of_valence_states_at_300_K_per_cm3": 8.2e+20, "valence_top_at": "near k = (0.23, 0.3, 1.17)", "distance_to_the_next_valence_band_eV": 0.0}, "ground_state": {"method": "r²SCAN", "program": "dft", "energy_above_hull_meV_per_atom": 15, "magnetic_order": "none"}, "run_times": {"this_property": ["r²SCAN single point with band energies, 3 runs (10 atoms, 4×4×4 k-mesh): from 12 s (bands at 1 k-point) to 21 s (bands at 79 k-points) on 4 vCPUs (Intel Xeon), summing to 50 s.", "r²SCAN single point with band energies, 4 runs (10 atoms, 4×4×4 k-mesh): from 7 s (bands at 276 k-points) to 18 s (bands at 320 k-points) on 16 vCPUs, summing to 46 s.", "BoltzTraP2, band interpolation and Boltzmann transport (10 atoms, 9 bands, 649 irreducible k-points): 37 s on 4 vCPUs (Intel Xeon).", "Together these used 18 vCPU-minutes."]}}